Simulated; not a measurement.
{"material": "Fm-3m Rb₂Te(111) on R-3m Bi₂Te₃(0001)", "family": "junctions of semiconductors and insulators", "design": {"substrate": "Bi2Te3", "film": "Rb2Te", "fit": 1}, "method": "One abrupt interface between two stoichiometric slabs in vacuum, at 0 K, with the film strained to the substrate. Indices are on the axes of each space group's standard setting. Each crystal was relaxed beforehand in r²SCAN+rVV10 in VASP. The learned potential PET-MAD ranked its faces and endings, and with D3 chose the arrangement, and but for magnetic metals and some other magnets set the film's thinning and inner displacements and each slab's far face, which DFT holds as they are. r²SCAN+rVV10 in our DFT code (PAW, 480 eV, dipole correction) relaxed up to 6 Å on each side of the interface, and the same atoms of each slab alone, for up to three pairs of endings. The values are those of the pair with the highest work of separation less the cost of its two cuts, which is the potential's less what the bare slabs gain in DFT. Band edges are those of the unstrained bulk crystals in HSE06, plus any spin–orbit shift, lined up by the atoms' potentials in each slab's middle, and followed to the interface along any field there. The spin–orbit shifts of Bi₂Te₃ are HSE06's own, on that build. They're how far the whole zone's edges move, against the mean potential, when the coupling is turned on. The spin–orbit shifts of Rb₂Te are from r²SCAN in VASP.", "check_against_measurements": {"summary": "The valence offsets were compared with published measurements on 103 pairs, whatever face was measured, and the conduction offsets on 40, many of them derived from measured gaps. They were 0.91 and 0.93 eV off (root mean square). Half of the valence offsets were within 0.38 eV, but 19 missed by over 1 eV, and the worst by 3.9 eV. Sorted afterwards, those with a face that is said to be made neutral by a partly filled plane, or with a warning of a field, did no better than predicting no change, and those with a gap of over 6 eV were about 1.2 eV off. The work and the dipole are unchecked. About a fifth of the library was added after this comparison: most of its magnets, ordered alloys and semimetals, every crystal of over 24 atoms, and those with Pr, Nd or a noble gas.", "properties": {"valence offset": {"bar": "missed, with a mean error in a change of 0.92 eV, against a bar of 0.35 and 1.76 for predicting no change", "least_change_taken_as_resolved": "0.95 eV"}, "conduction offset": {"bar": "missed, with a mean error in a change of 0.70 eV, against a bar of 0.35 and 1.42 for predicting no change", "least_change_taken_as_resolved": "0.95 eV"}}}, "known_limit": "Our DFT code often warns that a k-mesh, which is shifted off Γ, lacks the crystal's symmetry. For 107 bulk crystals with that warning, the HSE06 gaps were within 0.1 eV of VASP's. Its effect on the slabs is untested.", "warnings": ["Nothing tests how far the two crystals would react in time, or whether this interface could be grown. Other faces, endings or oxygen contents can give very different values."], "caution": "Some of these results are doubtful; see the notes after them.", "substrate": {"formula": "Bi2Te3", "space_group": "R-3m", "lattice_lengths_A": [4.393, 4.393, 31.582], "face": "(0001)", "cells_in_the_ending": 1, "outer_planes_before_relaxing": "Te, Bi at 1.7 Å", "on_the_relaxed_bare_face": "each element's outermost atom lies at a depth of 0.0 Å for Te and 1.7 Å for Bi", "hse06_gap_eV": 0.08, "r2scan_rvv10_gap_without_spin_orbit_coupling_eV": 0.72, "spin_orbit_coupling_included": true, "bare_ionisation_energy_eV": 5.3, "bare_electron_affinity_eV": 5.21}, "film": {"formula": "Rb2Te", "space_group": "Fm-3m", "lattice_lengths_A": [8.488, 8.488, 8.488], "face": "(111)", "cells_in_the_ending": 1, "outer_planes_before_relaxing": "Rb, Te at 1.2 Å, Rb at 2.5 Å", "on_the_relaxed_bare_face": "each element's outermost atom lies at a depth of 0.0 Å for Rb and 1.3 Å for Te", "note": "The lattice lengths are the unstrained crystal's, and the bare levels the strained film's.", "hse06_gap_eV": 2.52, "r2scan_rvv10_gap_without_spin_orbit_coupling_eV": 2.21, "spin_orbit_coupling_included": true, "bare_ionisation_energy_eV": 3.22, "bare_electron_affinity_eV": 0.7}, "fit": "4 cells of Rb₂Te(111) on 7 of Bi₂Te₃(0001), with [1-10] along [41-50], in 117.0 Å² and 153 atoms; the film is strained by −3.2% and −3.2% in the plane and +2.9% along its normal", "values": {"valence_offset_eV": null, "conduction_offset_eV": null, "work_of_separation_J_per_m2": 0.2, "shortest_distance_across_A": 3.57, "interface_dipole_eV": null, "alignment": null}, "standard_errors": {"valence_offset_eV": null, "conduction_offset_eV": null, "interface_dipole_eV": null}, "definitions": {"valence_offset_eV": "The film's valence edge less the substrate's.", "conduction_offset_eV": "The film's conduction edge less the substrate's.", "work_of_separation_J_per_m2": "The energy to part the interface into two relaxed slabs, with the film still strained.", "shortest_distance_across_A": "The shortest distance between an atom of the substrate and one of the film.", "interface_dipole_eV": "How far joining raises the film's levels against the substrate's, from where a common vacuum level puts them.", "standard_errors": "Rough allowances for tied endings, a field in a slab, charge in r²SCAN's bands or a semimetal's gap on the k-mesh. They aren't statistical, and leave out the method's own error."}, "search": ["the learned potential PET-MAD, with D3's dispersion, relaxed 32 placings, and has a work of separation of 0.31 J/m² for this one", "Bi₂Te₃ ends, before relaxing and in one cell of its face, in Te, Bi at 1.7 Å", "Rb₂Te ends, before relaxing and in one cell of its face, in Rb, Te at 1.2 Å, Rb at 2.5 Å"], "other_endings": [], "bonding": "shortest distance across 3.57 Å (Rb–Te, the film's atom first); contacts within 1.17 times their covalent radii and 0.7 Å of both atoms' shortest: Rb–Te 6.0 per nm² at 3.57–3.95 Å", "structure": {"cell_A": [[-2.197, 11.414, 0.0], [-8.786, -7.609, 0.0], [0.0, 0.0, 64.0]], "symbols": "Te Bi Te Bi Te Te Bi Te Bi Te Te Bi Te Bi Te Te Bi Te Bi Te Te Bi Te Bi Te Te Bi Te Bi Te Te Bi Te Bi Te Te Bi Te Bi Te Te Bi Te Bi Te Te Bi Te Bi Te Te Bi Te Bi Te Te Bi Te Bi Te Te Bi Te Bi Te Te Bi Te Bi Te Te Bi Te Bi Te Te Bi Te Bi Te Te Bi Te Bi Te Te Bi Te Bi Te Te Bi Te Bi Te Te Bi Te Bi Te Te Bi Te Bi Te Rb Te Rb Rb Te Rb Rb Te Rb Rb Te Rb Rb Te Rb Rb Te Rb Rb Te Rb Rb Te Rb Rb Te Rb Rb Te Rb Rb Te Rb Rb Te Rb Rb Te Rb Rb Te Rb Rb Te Rb Rb Te Rb", "substrate_atoms": 105, "positions_from_the_learned_potential_A": [[-6.58, -3.8, 7.17], [-4.39, -2.53, 8.88], [-6.59, -1.26, 10.94], [-6.59, -3.8, 12.98], [-4.39, -2.54, 14.7], [-6.59, -1.27, 17.71], [-4.39, -0.0, 19.43], [-4.39, -2.54, 21.47], [-6.59, -1.27, 23.51], [-4.39, -0.0, 25.23], [-4.39, -2.54, 28.24], [-6.59, -1.27, 29.96], [-6.58, -3.81, 32.01], [-4.41, -2.55, 34.07], [-6.62, -1.25, 35.78], [-8.78, 0.0, 7.17], [-6.58, 1.27, 8.88], [-8.78, 2.54, 10.94], [-8.79, 0.0, 12.98], [-6.59, 1.27, 14.7], [-8.79, 2.54, 17.71], [-6.59, 3.8, 19.43], [-6.59, 1.27, 21.47], [-8.79, 2.54, 23.51], [-6.59, 3.8, 25.23], [-6.59, 1.27, 28.24], [-8.79, 2.54, 29.96], [-8.79, 0.01, 32.02], [-6.6, 1.28, 34.05], [-8.81, 2.53, 35.79], [-4.39, 0.0, 7.17], [-2.19, 1.27, 8.88], [-4.39, 2.54, 10.94], [-4.39, 0.0, 12.98], [-2.2, 1.27, 14.7], [-4.39, 2.54, 17.71], [-2.2, 3.8, 19.43], [-2.2, 1.27, 21.47], [-4.39, 2.54, 23.51], [-2.2, 3.8, 25.23], [-2.2, 1.27, 28.24], [-4.39, 2.54, 29.96], [-4.4, -0.01, 32.02], [-2.19, 1.24, 34.06], [-4.38, 2.54, 35.78], [-6.58, 3.81, 7.17], [-4.39, 5.08, 8.88], [-6.59, 6.34, 10.94], [-6.59, 3.8, 12.98], [-4.39, 5.07, 14.7], [-6.59, 6.34, 17.71], [-4.39, 7.61, 19.43], [-4.39, 5.07, 21.47], [-6.59, 6.34, 23.51], [-4.39, 7.61, 25.23], [-4.39, 5.07, 28.24], [-6.59, 6.34, 29.96], [-6.6, 3.79, 32.0], [-4.42, 5.04, 34.03], [-6.6, 6.31, 35.8], [-10.98, 3.81, 7.17], [-8.78, 5.08, 8.88], [-8.78, -5.07, 10.94], [-8.79, -7.61, 12.98], [-8.79, 5.07, 14.7], [-8.79, -5.07, 17.71], [-6.59, -3.8, 19.43], [-8.79, 5.07, 21.47], [-8.79, -5.07, 23.51], [-6.59, -3.8, 25.23], [-8.79, 5.07, 28.24], [-8.79, -5.07, 29.96], [-0.0, 0.0, 32.01], [-8.78, 5.06, 34.07], [-8.77, -5.05, 35.76], [-2.19, 3.81, 7.17], [-8.78, -2.53, 8.88], [-2.19, 6.34, 10.94], [-2.2, 3.8, 12.98], [-8.79, -2.54, 14.7], [-2.2, 6.34, 17.71], [-8.79, -0.0, 19.43], [-8.79, -2.54, 21.47], [-2.2, 6.34, 23.51], [-8.79, -0.0, 25.23], [-8.79, -2.54, 28.24], [-2.2, 6.34, 29.96], [-2.2, 3.79, 32.02], [-8.77, -2.54, 34.02], [-2.21, 6.32, 35.68], [-4.39, 7.61, 7.17], [-2.19, 8.88, 8.88], [-2.19, -1.26, 10.94], [-4.39, 7.61, 12.98], [-2.2, 8.88, 14.7], [-2.2, -1.27, 17.71], [-0.0, -0.0, 19.43], [-2.2, 8.88, 21.47], [-2.2, -1.27, 23.51], [-0.0, -0.0, 25.23], [-2.2, 8.88, 28.24], [-2.2, -1.27, 29.96], [-4.4, 7.62, 32.02], [-2.23, 8.89, 34.04], [-2.2, -1.28, 35.81], [-7.65, -0.43, 56.83], [-8.75, -3.6, 55.53], [-5.45, -2.97, 54.17], [-8.75, -3.61, 51.79], [-5.45, -2.97, 50.47], [-7.65, -0.44, 49.15], [-5.45, -2.97, 46.74], [-7.65, -0.44, 45.42], [-8.75, -3.61, 44.11], [-7.61, -0.4, 41.64], [-8.72, -3.59, 40.46], [-5.42, -2.99, 38.91], [-8.75, 5.27, 56.83], [-9.85, 2.11, 55.53], [-6.55, 2.74, 54.17], [-9.85, 2.1, 51.79], [-6.55, 2.73, 50.47], [-8.75, 5.27, 49.15], [-6.55, 2.73, 46.74], [-8.75, 5.27, 45.42], [-9.84, 2.1, 44.11], [-8.73, 5.31, 41.68], [-9.84, 2.16, 40.49], [-6.56, 2.81, 38.92], [-3.26, 3.37, 56.83], [-4.35, 0.2, 55.53], [-1.05, 0.84, 54.17], [-4.36, 0.2, 51.79], [-1.06, 0.83, 50.47], [-3.25, 3.37, 49.15], [-1.06, 0.83, 46.74], [-3.26, 3.37, 45.42], [-4.35, 0.2, 44.11], [-3.25, 3.36, 41.66], [-4.36, 0.22, 40.41], [-1.07, 0.83, 38.92], [-4.35, 9.08, 56.83], [-5.45, 5.91, 55.53], [-2.15, 6.55, 54.17], [-5.45, 5.9, 51.79], [-2.16, 6.54, 50.47], [-4.35, 9.08, 49.15], [-2.16, 6.54, 46.74], [-4.36, 9.07, 45.42], [-5.45, 5.91, 44.11], [-4.37, 9.13, 41.68], [-5.44, 5.93, 40.49], [-2.13, 6.59, 39.25]], "relaxed_positions_A": [[-6.58, -3.8, 7.17], [-4.39, -2.53, 8.88], [-6.59, -1.26, 10.94], [-6.59, -3.8, 12.98], [-4.39, -2.54, 14.7], [-6.59, -1.27, 17.71], [-4.39, 0.0, 19.43], [-4.39, -2.54, 21.47], [-6.59, -1.27, 23.51], [-4.39, 0.0, 25.23], [-4.39, -2.54, 28.24], [-6.59, -1.27, 29.96], [-6.58, -3.81, 32.01], [-4.41, -2.54, 34.06], [-6.62, -1.25, 35.76], [-8.78, 0.0, 7.17], [-6.58, 1.27, 8.88], [-8.78, 2.54, 10.94], [-8.79, 0.0, 12.98], [-6.59, 1.27, 14.7], [-8.79, 2.54, 17.71], [-6.59, 3.8, 19.43], [-6.59, 1.27, 21.47], [-8.79, 2.54, 23.51], [-6.59, 3.8, 25.23], [-6.59, 1.27, 28.24], [-8.79, 2.54, 29.96], [-8.78, 0.01, 32.01], [-6.59, 1.3, 34.06], [-8.82, 2.54, 35.79], [-4.39, 0.0, 7.17], [-2.19, 1.27, 8.88], [-4.39, 2.54, 10.94], [-4.39, 0.0, 12.98], [-2.2, 1.27, 14.7], [-4.39, 2.54, 17.71], [-2.2, 3.8, 19.43], [-2.2, 1.27, 21.47], [-4.39, 2.54, 23.51], [-2.2, 3.8, 25.23], [-2.2, 1.27, 28.24], [-4.39, 2.54, 29.96], [-4.39, -0.0, 32.02], [-2.18, 1.26, 34.05], [-4.37, 2.54, 35.77], [-6.58, 3.81, 7.17], [-4.39, 5.08, 8.88], [-6.59, 6.34, 10.94], [-6.59, 3.8, 12.98], [-4.39, 5.07, 14.7], [-6.59, 6.34, 17.71], [-4.39, 7.61, 19.43], [-4.39, 5.07, 21.47], [-6.59, 6.34, 23.51], [-4.39, 7.61, 25.23], [-4.39, 5.07, 28.24], [-6.59, 6.34, 29.96], [-6.6, 3.8, 32.01], [-4.41, 5.05, 34.02], [-6.58, 6.32, 35.8], [-10.98, 3.81, 7.17], [-8.78, 5.08, 8.88], [-8.78, -5.07, 10.94], [-8.79, -7.61, 12.98], [-8.79, 5.07, 14.7], [-8.79, -5.07, 17.71], [-6.59, -3.8, 19.43], [-8.79, 5.07, 21.47], [-8.79, -5.07, 23.51], [-6.59, -3.8, 25.23], [-8.79, 5.07, 28.24], [-8.79, -5.07, 29.96], [-0.0, 0.01, 32.01], [-8.78, 5.07, 34.08], [-8.77, -5.04, 35.76], [-2.19, 3.81, 7.17], [-8.78, -2.53, 8.88], [-2.19, 6.34, 10.94], [-2.2, 3.8, 12.98], [-8.79, -2.54, 14.7], [-2.2, 6.34, 17.71], [-8.79, 0.0, 19.43], [-8.79, -2.54, 21.47], [-2.2, 6.34, 23.51], [-8.79, 0.0, 25.23], [-8.79, -2.54, 28.24], [-2.2, 6.34, 29.96], [-2.2, 3.8, 32.02], [-8.76, -2.53, 34.0], [-2.2, 6.33, 35.66], [-4.39, 7.61, 7.17], [-2.19, 8.88, 8.88], [-2.19, -1.26, 10.94], [-4.39, 7.61, 12.98], [-2.2, 8.88, 14.7], [-2.2, -1.27, 17.71], [0.0, 0.0, 19.43], [-2.2, 8.88, 21.47], [-2.2, -1.27, 23.51], [0.0, 0.0, 25.23], [-2.2, 8.88, 28.24], [-2.2, -1.27, 29.96], [-4.4, 7.62, 32.02], [-2.21, 8.9, 34.03], [-2.2, -1.28, 35.78], [-7.65, -0.43, 56.8], [-8.74, -3.6, 55.5], [-5.44, -2.96, 54.14], [-8.75, -3.6, 51.76], [-5.45, -2.97, 50.44], [-7.64, -0.43, 49.12], [-5.45, -2.97, 46.71], [-7.65, -0.43, 45.39], [-8.74, -3.6, 44.08], [-7.62, -0.41, 41.65], [-8.72, -3.61, 40.38], [-5.43, -2.99, 38.92], [-8.74, 5.28, 56.8], [-9.84, 2.11, 55.5], [-6.54, 2.75, 54.14], [-9.84, 2.1, 51.76], [-6.55, 2.74, 50.44], [-8.74, 5.28, 49.12], [-6.55, 2.74, 46.71], [-8.75, 5.28, 45.39], [-9.84, 2.11, 44.08], [-8.73, 5.3, 41.69], [-9.83, 2.15, 40.39], [-6.56, 2.79, 38.92], [-3.25, 3.38, 56.8], [-4.35, 0.21, 55.5], [-1.05, 0.84, 54.14], [-4.35, 0.2, 51.76], [-1.06, 0.84, 50.44], [-3.25, 3.38, 49.12], [-1.06, 0.84, 46.71], [-3.25, 3.37, 45.39], [-4.35, 0.2, 44.08], [-3.25, 3.35, 41.66], [-4.36, 0.22, 40.32], [-1.07, 0.83, 38.93], [-4.35, 9.08, 56.8], [-5.45, 5.92, 55.5], [-2.15, 6.55, 54.14], [-5.45, 5.91, 51.76], [-2.16, 6.54, 50.44], [-4.35, 9.08, 49.12], [-2.16, 6.54, 46.71], [-4.35, 9.08, 45.39], [-5.45, 5.91, 44.08], [-4.37, 9.13, 41.67], [-5.45, 5.92, 40.39], [-2.14, 6.58, 39.22]], "largest_force_eV_per_A": 0.041}, "notes_on_the_results": {"warnings": ["Spin–orbit coupling may close or invert Bi₂Te₃'s gap, so its edges may be out by a few tenths of an eV.", "The comparison with measurements had no search of the whole zone, and took every spin–orbit shift from r²SCAN, so it doesn't test how the edges of Bi₂Te₃ are found here."], "why_null": "Values of valence_offset_eV, conduction_offset_eV, interface_dipole_eV and alignment that aren't known to be sound are left out."}, "run_times": ["structure search with the learned potential PET-MAD and D3 (153 atoms): 116 s on 16 vCPUs (Intel Xeon).", "r²SCAN+rVV10 potentials and edges of a bulk crystal in our DFT code, 2 runs (3 to 5 atoms): 4 to 7 s each on 16 vCPUs (AMD EPYC).", "HSE06 band edges of a bulk crystal in our DFT code, 2 runs (3 to 5 atoms): 5 to 10 s each on 16 vCPUs (AMD EPYC).", "r²SCAN+rVV10 relaxation of a slab in our DFT code, 3 runs (48 to 153 atoms): 34 to 622 s each on 16 vCPUs (AMD EPYC).", "r²SCAN+rVV10 single point of a slab in our DFT code, 3 runs (48 to 153 atoms): 38 to 470 s each on 16 vCPUs (AMD EPYC, Intel Xeon).", "HSE06 band edges of Bi₂Te₃, at listed points and over the zone, in our DFT code (5 atoms): 14 s on 16 vCPUs (AMD EPYC).", "HSE06 band edges of Bi₂Te₃ over the zone, without and with spin–orbit coupling, each started from r²SCAN, in our DFT code (5 atoms): 174 s on 16 vCPUs (Intel Xeon).", "HSE06 band edges of Rb₂Te, at listed points and over the zone, in our DFT code (3 atoms): 14 s on 16 vCPUs (AMD EPYC)."]}